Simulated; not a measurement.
{"material": "Pm-3m TbZn(100) on P6₃22 CaTa₄O₁₁(11-22)", "family": "metals on semiconductors and insulators", "design": {"substrate": "CaTa4O11", "film": "TbZn", "fit": 1}, "method": "One abrupt interface between two stoichiometric slabs in vacuum, at 0 K, with the film strained to the substrate. The bulk runs that line the slabs up are on that build too, but HSE06's edges are from an earlier one, and keep the places that they have there against the middle of r²SCAN+rVV10's gap. Indices are on the axes of each space group's standard setting. Each crystal was relaxed beforehand in r²SCAN+rVV10 in VASP. The learned potential PET-MAD ranked its faces and endings, and with D3 chose the arrangement, and but for magnetic metals and some other magnets set the film's thinning and inner displacements and each slab's far face, which DFT holds as they are. On earlier builds of our DFT code (PAW, 480 eV, dipole correction), r²SCAN+rVV10 first relaxed up to 6 Å on each side of the interface, and the same atoms of each slab alone, for up to three pairs of endings. The values are those of the pair with the highest work of separation less the cost of its two cuts, which is the potential's less what the bare slabs gain in DFT. Band edges are those of the unstrained bulk crystals in HSE06, plus any spin–orbit shift, lined up by the atoms' potentials in each slab's middle, and followed to the interface along any field there. The spin–orbit shifts of CaTa₄O₁₁ are from r²SCAN in VASP.", "check_against_measurements": {"summary": "The barriers were compared with published measurements on 249 pairs, whatever face was measured and with a pair's two barriers related by its measured gap, and were 0.45 eV off for electrons and 0.53 for holes (root mean square), with the largest misses on wide gaps. Their differences between two substrates under one metal beat predicting none, though for electrons only narrowly without the gaps of over 5 eV, but those between two metals on one substrate didn't: they were 0.44 eV off against 0.38, though 70% of those measured at 0.2 eV or more had the right sign. The works were compared with those of 62 pairs, mostly from liquid drops on ceramics or glass and then raised by 28% (the median by which the solid metals' calculated surface energies exceed their liquids' measured surface tensions), and were 0.76 J/m² too high on average, most of all on nitrides, SiC and diamond, and their differences were worse than predicting none (1.04 against 0.54 J/m²). The dipole is unchecked. Where two metals' barriers were calculated to differ by 0.65 eV or more, the measured difference was typically a third of that, so a ranking of metals is the calculation's, and may not hold in real contacts. The 25 electron barriers that were calculated at 0.6 eV or less, with 1.5 eV or more for holes, were 0.5 eV too low on average. About a fifth of the library was added after this comparison: most of its magnets, ordered alloys and semimetals, every crystal of over 24 atoms, and those with Pr, Nd or a noble gas. Eleven electron barriers with those metals, seven of them Cr's, were then 0.77 eV off, or 0.43 without Cr on BN, which was 2.2 eV too low. Three more were stopped unfinished.", "properties": {"electron barrier": {"bar": "missed, with an error in a change of substrate of 0.63 eV, against a bar of 0.40 and 1.31 for predicting no change", "least_change_taken_as_resolved": "0.65 eV"}, "hole barrier": {"bar": "missed, with an error in a change of substrate of 0.80 eV, against a bar of 0.40 and 1.71 for predicting no change", "least_change_taken_as_resolved": "0.8 eV"}}, "failed": {"a barrier's change between two metals on one substrate": "an error of 0.44 eV, against a bar of 0.40 and 0.38 for predicting no change", "work of separation": "an error in a change of 1.04 J/m², against a bar of 0.45 and 0.54 for predicting no change"}}, "known_limit": "Against measurements of liquid metals on crystals with a gap, this method's works of separation did worse than predicting no change. They are those of ideal, clean faces, and can be many times the measured ones, above all on diamond, SiC and nitrides.", "warnings": ["Only those faces of CaTa₄O₁₁ that have small cells were tried, so it may have one of lower energy.", "Nothing tests how far the two crystals would react in time, or whether this interface could be grown. Other faces, endings or oxygen contents can give very different values."], "caution": "Some of these results are doubtful; see the notes after them.", "substrate": {"formula": "CaTa4O11", "space_group": "P6_322", "lattice_lengths_A": [6.202, 6.202, 12.276], "face": "(11-22)", "cells_in_the_ending": 1, "outer_planes_before_relaxing": "O₂, O₃ at 0.5 Å, TaO₃ at 0.9 Å, Ta₂O at 1.2 Å (the cut goes through a plane of O₆, and leaves it partly filled, with O₂)", "on_the_relaxed_bare_face": "each element's outermost atom lies at a depth of 0.0 Å for O, 1.1 Å for Ta and 1.6 Å for Ca", "hse06_gap_eV": 4.95, "r2scan_rvv10_gap_without_spin_orbit_coupling_eV": 4.13, "spin_orbit_coupling_included": true, "bare_ionisation_energy_eV": 8.28, "bare_electron_affinity_eV": 3.33}, "film": {"formula": "TbZn", "space_group": "Pm-3m", "lattice_lengths_A": [3.546, 3.546, 3.546], "face": "(100)", "cells_in_the_ending": 1, "outer_planes_before_relaxing": "Tb, Zn at 1.8 Å", "on_the_relaxed_bare_face": "each element's outermost atom lies at a depth of 0.0 Å for Tb and 1.7 Å for Zn", "note": "The lattice lengths are the unstrained crystal's, and the bare levels the strained film's.", "bare_work_function_eV": 3.16}, "fit": "12 cells of TbZn(100) on 1 of CaTa₄O₁₁(11-22), with [010] along [1-100], in 147.8 Å² and 320 atoms; the film is strained by +1.0% and −3.0% in the plane and +1.0% along its normal", "values": {"electron_barrier_eV": 0.86, "hole_barrier_eV": 4.09, "work_of_separation_J_per_m2": 2.46, "shortest_distance_across_A": 2.14, "interface_dipole_eV": -1.03}, "standard_errors": {}, "definitions": {"electron_barrier_eV": "The substrate's conduction edge less the Fermi level.", "hole_barrier_eV": "The Fermi level less the substrate's valence edge.", "work_of_separation_J_per_m2": "The energy to part the interface into two relaxed slabs, with the film still strained.", "shortest_distance_across_A": "The shortest distance between an atom of the substrate and one of the film.", "interface_dipole_eV": "How far joining raises the film's levels against the substrate's, from where a common vacuum level puts them."}, "search": ["the learned potential PET-MAD, with D3's dispersion, relaxed 32 placings of 4 pairs of endings, and has a work of separation of 2.51 J/m² for this one", "CaTa₄O₁₁ ends, before relaxing and in one cell of its face, in O₂, O₃ at 0.5 Å, TaO₃ at 0.9 Å, Ta₂O at 1.2 Å (the cut goes through a plane of O₆, and leaves it partly filled, with O₂)", "TbZn ends, before relaxing and in one cell of its face, in Tb, Zn at 1.8 Å", "the potential has no spin, and was given Y in place of Tb"], "other_endings": ["in the same DFT with CaTa₄O₁₁ ending in O, O₂ at 0.5 Å, O₃ at 0.9 Å, TaO₂ at 1.3 Å (the cut goes through a plane of TaO₅, and leaves it partly filled, with O), which ranks 0.21 J/m² behind: electron barrier 0.69 eV, hole barrier 4.26 eV, dipole −1.50 eV and work of separation 2.36 J/m², with a bare ionisation energy of 8.91 eV for CaTa₄O₁₁ and Tb–O nearest across (its joined cell's furthest atom, of O, moved 0.85 Å; less sure, for a rearranged bare slab)", "in the same DFT with TbZn ending in Zn, Tb at 1.8 Å, which ranks 1.26 J/m² behind: electron barrier 0.64 eV, hole barrier 4.31 eV, dipole +0.27 eV and work of separation 1.19 J/m², with a bare work function of 4.23 eV for TbZn and Zn–O nearest across (its joined cell's furthest atom, of O, moved 1.62 Å; less sure, for a rearranged joined cell)"], "bonding": "shortest distance across 2.14 Å (Tb–O, the film's atom first); contacts within 1.17 times their covalent radii and 0.7 Å of both atoms' shortest: Tb–O 15.6 per nm² at 2.14–2.61 Å, Tb–Ta 0.7 per nm² at 3.05 Å", "structure": {"cell_A": [[10.743, 0.0, 0.0], [0.0, 13.754, 0.0], [0.0, 0.0, 48.0]], "symbols": "O O O O O O O O Ta Ta Ta O O O Ca Ca Ta Ta O O O Ta Ta Ta O O O O O O O O O O O O O O O O Ta Ta Ta O O O Ca Ca Ta Ta O O O Ta Ta Ta O O O O O O O O O O O O O O O O Ta Ta Ta O O O Ca Ca Ta Ta O O O Ta Ta Ta O O O O O O O O O O O O O O O O Ta Ta Ta O O O Ca Ca Ta Ta O O O Ta Ta Ta O O O O O O O O O O O O O O O O Ta Ta Ta O O O Ca Ca Ta Ta O O O Ta Ta Ta O O O O O O O O O O O O O O O O Ta Ta Ta O O O Ca Ca Ta Ta O O O Ta Ta Ta O O O O O O O O O O O O O O O O Ta Ta Ta O O O Ca Ca Ta Ta O O O Ta Ta Ta O O O O O O O O Zn Tb Zn Tb Zn Tb Zn Tb Zn Tb Zn Tb Zn Tb Zn Tb Zn Tb Zn Tb Zn Tb Zn Tb Zn Tb Zn Tb Zn Tb Zn Tb Zn Tb Zn Tb Zn Tb Zn Tb Zn Tb Zn Tb Zn Tb Zn Tb Zn Tb Zn Tb Zn Tb Zn Tb Zn Tb Zn Tb Zn Tb Zn Tb Zn Tb Zn Tb Zn Tb Zn Tb Zn Tb Zn Tb Zn Tb Zn Tb Zn Tb Zn Tb Zn Tb Zn Tb Zn Tb Zn Tb Zn Tb Zn Tb", "substrate_atoms": 224, "positions_from_the_learned_potential_A": [[1.35, 1.03, 7.39], [7.32, 13.14, 7.71], [8.83, 1.74, 7.73], [5.14, 10.61, 7.98], [3.23, 12.83, 8.11], [7.33, 5.81, 8.34], [9.06, 8.02, 8.3], [1.49, 8.09, 8.29], [10.58, 1.36, 8.49], [3.07, 0.93, 8.56], [7.04, 0.98, 8.48], [2.99, 5.79, 8.56], [5.12, 1.21, 8.24], [0.25, 5.64, 8.82], [7.09, 11.26, 9.02], [8.86, 4.39, 9.14], [1.78, 4.48, 9.12], [3.86, 11.23, 9.06], [0.14, 3.11, 9.02], [5.28, 7.68, 8.94], [2.82, 2.9, 8.67], [7.31, 7.33, 9.28], [3.43, 7.55, 9.39], [10.69, 7.62, 9.19], [1.38, 0.69, 9.78], [9.6, 0.21, 9.66], [7.34, 2.59, 9.82], [3.28, 9.47, 9.74], [5.15, 11.95, 10.21], [7.03, 0.01, 10.19], [9.01, 6.62, 10.26], [7.63, 9.24, 10.25], [2.32, 11.79, 10.47], [1.68, 7.34, 10.58], [3.66, 0.59, 10.42], [10.4, 9.06, 10.56], [8.57, 11.58, 10.89], [2.07, 4.48, 10.94], [3.97, 6.73, 11.06], [6.65, 6.69, 11.05], [5.39, 13.58, 11.38], [8.9, 13.41, 11.36], [1.97, 13.4, 11.39], [8.43, 4.36, 11.44], [0.04, 13.27, 11.81], [5.66, 4.18, 11.75], [1.68, 9.76, 11.66], [3.63, 2.92, 11.95], [7.2, 2.92, 11.72], [8.87, 9.73, 11.63], [5.59, 1.63, 11.9], [0.01, 6.17, 11.98], [8.43, 1.39, 12.11], [1.91, 6.18, 12.18], [8.87, 6.16, 12.18], [5.4, 6.02, 12.35], [6.66, 12.86, 12.54], [3.99, 12.92, 12.5], [2.12, 1.19, 12.62], [8.71, 8.04, 12.66], [10.43, 10.58, 12.73], [1.8, 12.14, 13.0], [3.58, 5.23, 12.94], [2.32, 7.76, 13.14], [7.69, 10.31, 13.2], [7.16, 5.98, 13.36], [8.95, 12.85, 13.36], [5.08, 7.57, 13.5], [3.35, 10.08, 13.65], [7.4, 3.17, 13.73], [9.41, 5.25, 13.85], [1.33, 5.25, 13.85], [0.0, 12.08, 13.95], [3.44, 11.97, 14.16], [7.3, 11.97, 14.16], [3.05, 2.94, 14.18], [5.37, 11.78, 14.54], [0.29, 2.75, 14.54], [7.16, 8.33, 14.55], [8.95, 1.46, 14.55], [1.79, 1.46, 14.55], [3.58, 8.33, 14.55], [0.29, 0.16, 14.56], [5.37, 4.89, 14.57], [3.05, 13.73, 14.93], [7.3, 4.7, 14.94], [3.44, 4.7, 14.94], [0.0, 4.59, 15.16], [1.33, 11.42, 15.25], [9.41, 11.42, 15.25], [7.4, 13.5, 15.38], [3.35, 6.59, 15.46], [5.08, 9.09, 15.6], [7.16, 10.69, 15.74], [8.95, 3.81, 15.74], [7.69, 6.36, 15.91], [2.32, 8.91, 15.97], [1.79, 4.58, 16.13], [3.58, 11.45, 16.13], [10.45, 6.17, 16.27], [8.72, 8.68, 16.42], [2.03, 1.77, 16.5], [4.04, 3.85, 16.62], [6.7, 3.85, 16.62], [5.37, 10.68, 16.71], [8.81, 10.57, 16.93], [1.93, 10.57, 16.93], [8.42, 1.54, 16.95], [0.0, 10.38, 17.31], [5.66, 1.35, 17.31], [1.79, 6.93, 17.32], [3.58, 0.06, 17.32], [7.16, 0.06, 17.32], [8.95, 6.93, 17.32], [5.66, 12.52, 17.33], [0.0, 3.49, 17.33], [8.42, 12.33, 17.69], [1.93, 3.3, 17.71], [8.81, 3.3, 17.71], [5.37, 3.19, 17.93], [6.7, 10.02, 18.02], [4.04, 10.02, 18.02], [2.03, 12.1, 18.15], [8.72, 5.19, 18.22], [10.45, 7.7, 18.37], [1.79, 9.29, 18.51], [3.58, 2.42, 18.51], [2.32, 4.96, 18.68], [7.69, 7.51, 18.73], [7.16, 3.18, 18.9], [8.95, 10.06, 18.9], [5.08, 4.77, 19.04], [3.35, 7.28, 19.19], [7.4, 0.37, 19.26], [9.41, 2.45, 19.39], [1.33, 2.45, 19.39], [0.0, 9.28, 19.48], [3.44, 9.17, 19.7], [7.3, 9.17, 19.7], [3.05, 0.14, 19.72], [5.37, 8.98, 20.08], [0.29, 13.71, 20.08], [7.16, 5.54, 20.09], [8.95, 12.41, 20.09], [1.79, 12.41, 20.09], [3.58, 5.54, 20.09], [0.29, 11.12, 20.1], [5.37, 2.09, 20.1], [3.05, 10.93, 20.46], [7.3, 1.9, 20.48], [3.44, 1.9, 20.48], [0.0, 1.79, 20.7], [1.33, 8.62, 20.79], [9.41, 8.62, 20.79], [7.4, 10.7, 20.91], [3.35, 3.79, 20.99], [5.08, 6.3, 21.14], [7.16, 7.89, 21.28], [8.95, 1.02, 21.28], [7.69, 3.57, 21.51], [2.3, 6.09, 21.55], [1.77, 1.76, 21.72], [3.59, 8.61, 21.72], [10.46, 3.39, 21.87], [8.77, 5.88, 21.99], [2.07, 12.71, 22.07], [4.04, 1.01, 22.09], [6.74, 1.06, 22.15], [5.38, 7.76, 22.38], [8.78, 7.78, 22.45], [1.92, 7.76, 22.44], [8.42, 12.47, 22.5], [0.01, 7.6, 22.93], [5.59, 12.3, 22.69], [1.78, 4.11, 22.78], [3.62, 10.94, 22.72], [7.06, 11.0, 22.81], [8.97, 4.14, 22.88], [5.66, 9.67, 22.9], [10.71, 0.6, 22.98], [8.42, 9.58, 23.15], [1.89, 0.44, 23.28], [8.75, 0.47, 23.22], [5.34, 0.39, 23.32], [6.8, 7.19, 23.63], [4.2, 7.12, 23.74], [2.07, 9.26, 23.74], [8.72, 2.37, 23.74], [10.46, 4.91, 24.04], [1.84, 6.53, 24.12], [3.68, 13.47, 24.16], [2.25, 2.14, 24.3], [7.75, 4.75, 24.38], [7.04, 0.26, 24.41], [9.02, 7.34, 24.5], [5.09, 2.04, 24.37], [3.5, 4.47, 24.4], [7.22, 11.33, 24.76], [9.31, 13.45, 25.02], [1.36, 13.26, 24.94], [0.06, 6.57, 25.0], [3.42, 6.19, 25.38], [7.43, 6.36, 25.43], [3.35, 11.12, 25.06], [5.42, 6.21, 25.95], [0.81, 10.89, 26.29], [7.11, 2.68, 25.3], [8.83, 9.59, 25.29], [2.16, 9.71, 25.63], [3.65, 2.85, 25.45], [0.51, 8.32, 25.88], [5.35, 12.83, 26.45], [3.26, 8.09, 26.17], [7.53, 12.82, 26.03], [3.27, 12.87, 26.06], [10.64, 12.69, 26.26], [1.49, 5.9, 26.42], [9.36, 6.08, 26.51], [7.39, 8.1, 26.47], [3.41, 1.07, 26.55], [5.27, 2.95, 26.66], [9.07, 11.43, 26.52], [7.36, 0.95, 26.83], [1.69, 12.99, 27.27], [7.11, 13.07, 40.61], [5.31, 1.03, 38.96], [7.11, 13.07, 37.16], [5.31, 1.04, 35.37], [7.1, 13.07, 33.57], [5.33, 1.06, 31.75], [6.95, 13.14, 30.01], [5.36, 1.07, 27.82], [7.11, 9.63, 40.61], [5.31, 11.35, 38.96], [7.11, 9.63, 37.16], [5.31, 11.35, 35.37], [7.1, 9.63, 33.57], [5.29, 11.32, 31.77], [6.87, 9.42, 29.9], [5.26, 11.41, 28.21], [7.11, 6.19, 40.61], [5.31, 7.91, 38.96], [7.11, 6.2, 37.16], [5.31, 7.91, 35.37], [7.1, 6.19, 33.57], [5.32, 7.88, 31.85], [6.93, 6.31, 29.87], [5.28, 8.0, 27.48], [7.11, 2.75, 40.61], [5.31, 4.47, 38.96], [7.11, 2.76, 37.16], [5.31, 4.47, 35.37], [7.1, 2.76, 33.57], [5.29, 4.51, 31.73], [7.04, 2.83, 29.94], [5.38, 4.7, 27.86], [10.69, 13.07, 40.61], [8.89, 1.03, 38.96], [10.69, 13.07, 37.16], [8.89, 1.04, 35.37], [10.69, 13.07, 33.57], [8.89, 1.05, 31.8], [10.72, 13.07, 30.09], [8.9, 1.03, 28.34], [10.69, 9.63, 40.61], [8.89, 11.35, 38.96], [10.69, 9.63, 37.16], [8.89, 11.35, 35.37], [10.69, 9.63, 33.57], [8.86, 11.34, 31.88], [10.65, 9.45, 30.01], [8.8, 11.34, 28.66], [10.69, 6.19, 40.61], [8.89, 7.91, 38.96], [10.69, 6.2, 37.16], [8.89, 7.91, 35.37], [10.69, 6.19, 33.57], [8.87, 7.89, 31.78], [10.71, 6.16, 29.98], [8.77, 7.77, 28.2], [10.69, 2.75, 40.61], [8.89, 4.47, 38.96], [10.69, 2.76, 37.16], [8.89, 4.47, 35.37], [10.69, 2.76, 33.57], [8.85, 4.5, 31.74], [10.71, 2.9, 29.94], [8.92, 4.62, 28.13], [3.52, 13.07, 40.61], [1.73, 1.03, 38.96], [3.53, 13.07, 37.16], [1.73, 1.04, 35.37], [3.52, 13.07, 33.57], [1.75, 1.05, 31.77], [3.62, 13.18, 29.97], [1.78, 1.17, 28.22], [3.52, 9.63, 40.61], [1.73, 11.35, 38.96], [3.53, 9.63, 37.16], [1.73, 11.35, 35.37], [3.52, 9.63, 33.57], [1.75, 11.33, 31.84], [3.72, 9.32, 29.87], [1.79, 11.19, 28.52], [3.52, 6.19, 40.61], [1.73, 7.91, 38.96], [3.53, 6.2, 37.16], [1.73, 7.91, 35.37], [3.52, 6.19, 33.57], [1.76, 7.89, 31.74], [3.72, 6.41, 29.79], [1.69, 7.75, 27.95], [3.52, 2.75, 40.61], [1.73, 4.47, 38.96], [3.53, 2.76, 37.16], [1.73, 4.47, 35.37], [3.52, 2.76, 33.57], [1.78, 4.5, 31.75], [3.64, 2.75, 29.99], [1.92, 4.58, 28.14]], "relaxed_positions_A": [[1.35, 1.03, 7.39], [7.32, 13.14, 7.71], [8.83, 1.74, 7.73], [5.14, 10.61, 7.98], [3.23, 12.83, 8.11], [7.33, 5.81, 8.34], [9.06, 8.02, 8.3], [1.49, 8.09, 8.29], [10.58, 1.36, 8.49], [3.07, 0.93, 8.56], [7.04, 0.98, 8.48], [2.99, 5.79, 8.56], [5.12, 1.21, 8.24], [0.25, 5.64, 8.82], [7.09, 11.26, 9.02], [8.86, 4.39, 9.14], [1.78, 4.48, 9.12], [3.86, 11.23, 9.06], [0.14, 3.11, 9.02], [5.28, 7.68, 8.94], [2.82, 2.9, 8.67], [7.31, 7.33, 9.28], [3.43, 7.55, 9.39], [10.69, 7.62, 9.19], [1.38, 0.69, 9.78], [9.6, 0.21, 9.66], [7.34, 2.59, 9.82], [3.28, 9.47, 9.74], [5.15, 11.95, 10.21], [7.03, 0.01, 10.19], [9.01, 6.62, 10.26], [7.63, 9.24, 10.25], [2.32, 11.79, 10.47], [1.68, 7.34, 10.58], [3.66, 0.59, 10.42], [10.4, 9.06, 10.56], [8.57, 11.58, 10.89], [2.07, 4.48, 10.94], [3.97, 6.73, 11.06], [6.65, 6.69, 11.05], [5.39, 13.58, 11.38], [8.9, 13.41, 11.36], [1.97, 13.4, 11.39], [8.43, 4.36, 11.44], [0.04, 13.27, 11.81], [5.66, 4.18, 11.75], [1.68, 9.76, 11.66], [3.63, 2.92, 11.95], [7.2, 2.92, 11.72], [8.87, 9.73, 11.63], [5.59, 1.63, 11.9], [0.01, 6.17, 11.98], [8.43, 1.39, 12.11], [1.91, 6.18, 12.18], [8.87, 6.16, 12.18], [5.4, 6.02, 12.35], [6.66, 12.86, 12.54], [3.99, 12.92, 12.5], [2.12, 1.19, 12.62], [8.71, 8.04, 12.66], [10.43, 10.58, 12.73], [1.8, 12.14, 13.0], [3.58, 5.23, 12.94], [2.32, 7.76, 13.14], [7.69, 10.31, 13.2], [7.16, 5.98, 13.36], [8.95, 12.85, 13.36], [5.08, 7.57, 13.5], [3.35, 10.08, 13.65], [7.4, 3.17, 13.73], [9.41, 5.25, 13.85], [1.33, 5.25, 13.85], [0.0, 12.08, 13.95], [3.44, 11.97, 14.16], [7.3, 11.97, 14.16], [3.05, 2.94, 14.18], [5.37, 11.78, 14.54], [0.29, 2.75, 14.54], [7.16, 8.33, 14.55], [8.95, 1.46, 14.55], [1.79, 1.46, 14.55], [3.58, 8.33, 14.55], [0.29, 0.16, 14.56], [5.37, 4.89, 14.57], [3.05, 13.73, 14.93], [7.3, 4.7, 14.94], [3.44, 4.7, 14.94], [0.0, 4.59, 15.16], [1.33, 11.42, 15.25], [9.41, 11.42, 15.25], [7.4, 13.5, 15.38], [3.35, 6.59, 15.46], [5.08, 9.09, 15.6], [7.16, 10.69, 15.74], [8.95, 3.81, 15.74], [7.69, 6.36, 15.91], [2.32, 8.91, 15.97], [1.79, 4.58, 16.13], [3.58, 11.45, 16.13], [10.45, 6.17, 16.27], [8.72, 8.68, 16.42], [2.03, 1.77, 16.5], [4.04, 3.85, 16.62], [6.7, 3.85, 16.62], [5.37, 10.68, 16.71], [8.81, 10.57, 16.93], [1.93, 10.57, 16.93], [8.42, 1.54, 16.95], [0.0, 10.38, 17.31], [5.66, 1.35, 17.31], [1.79, 6.93, 17.32], [3.58, 0.06, 17.32], [7.16, 0.06, 17.32], [8.95, 6.93, 17.32], [5.66, 12.52, 17.33], [0.0, 3.49, 17.33], [8.42, 12.33, 17.69], [1.93, 3.3, 17.71], [8.81, 3.3, 17.71], [5.37, 3.19, 17.93], [6.7, 10.02, 18.02], [4.04, 10.02, 18.02], [2.03, 12.1, 18.15], [8.72, 5.19, 18.22], [10.45, 7.7, 18.37], [1.79, 9.29, 18.51], [3.58, 2.42, 18.51], [2.32, 4.96, 18.68], [7.69, 7.51, 18.73], [7.16, 3.18, 18.9], [8.95, 10.06, 18.9], [5.08, 4.77, 19.04], [3.35, 7.28, 19.19], [7.4, 0.37, 19.26], [9.41, 2.45, 19.39], [1.33, 2.45, 19.39], [0.0, 9.28, 19.48], [3.44, 9.17, 19.7], [7.3, 9.17, 19.7], [3.05, 0.14, 19.72], [5.37, 8.98, 20.08], [0.29, 13.71, 20.08], [7.16, 5.54, 20.09], [8.95, 12.41, 20.09], [1.79, 12.41, 20.09], [3.58, 5.54, 20.09], [0.29, 11.12, 20.1], [5.37, 2.09, 20.1], [3.05, 10.93, 20.46], [7.3, 1.9, 20.48], [3.44, 1.9, 20.48], [0.0, 1.79, 20.7], [1.33, 8.62, 20.79], [9.41, 8.62, 20.79], [7.4, 10.7, 20.91], [3.35, 3.79, 20.99], [5.08, 6.3, 21.14], [7.16, 7.89, 21.28], [8.95, 1.02, 21.28], [7.7, 3.56, 21.47], [2.32, 6.1, 21.53], [1.78, 1.77, 21.69], [3.59, 8.6, 21.7], [10.45, 3.38, 21.83], [8.76, 5.87, 21.97], [2.06, 12.75, 22.04], [4.05, 1.04, 22.07], [6.75, 1.04, 22.13], [5.37, 7.77, 22.39], [8.77, 7.78, 22.47], [1.92, 7.76, 22.47], [8.43, 12.47, 22.49], [0.01, 7.58, 22.91], [5.6, 12.3, 22.72], [1.79, 4.09, 22.8], [3.62, 10.96, 22.73], [7.06, 11.03, 22.85], [8.98, 4.15, 22.87], [5.66, 9.66, 22.91], [10.7, 0.65, 22.93], [8.44, 9.56, 23.15], [1.89, 0.47, 23.32], [8.73, 0.47, 23.21], [5.33, 0.43, 23.35], [6.83, 7.2, 23.6], [4.21, 7.09, 23.71], [2.11, 9.22, 23.75], [8.7, 2.38, 23.72], [10.45, 4.91, 23.99], [1.85, 6.49, 24.11], [3.68, 13.45, 24.14], [2.27, 2.15, 24.28], [7.73, 4.75, 24.35], [7.04, 0.25, 24.39], [9.03, 7.33, 24.49], [5.07, 2.0, 24.4], [3.52, 4.45, 24.35], [7.27, 11.33, 24.76], [9.31, 13.46, 25.0], [1.32, 13.29, 24.9], [0.07, 6.56, 25.0], [3.43, 6.11, 25.4], [7.44, 6.36, 25.42], [3.25, 11.15, 24.99], [5.43, 6.2, 25.95], [0.81, 10.88, 26.33], [7.07, 2.68, 25.26], [8.85, 9.58, 25.32], [2.15, 9.7, 25.67], [3.61, 2.92, 25.57], [0.51, 8.31, 25.81], [5.37, 12.82, 26.45], [3.28, 8.06, 26.14], [7.58, 12.85, 26.07], [3.35, 12.81, 26.06], [10.63, 12.73, 26.26], [1.5, 5.88, 26.4], [9.34, 6.03, 26.45], [7.38, 8.07, 26.45], [3.49, 1.02, 26.5], [5.27, 2.99, 26.66], [9.08, 11.43, 26.53], [7.37, 0.98, 26.8], [1.75, 12.95, 27.22], [7.11, 13.07, 40.55], [5.31, 1.03, 38.9], [7.11, 13.07, 37.1], [5.32, 1.04, 35.31], [7.11, 13.07, 33.52], [5.34, 1.06, 31.75], [7.04, 13.21, 30.02], [5.39, 1.1, 27.84], [7.11, 9.63, 40.55], [5.31, 11.35, 38.9], [7.11, 9.64, 37.1], [5.32, 11.35, 35.31], [7.11, 9.63, 33.52], [5.29, 11.33, 31.73], [6.85, 9.39, 29.87], [5.32, 11.49, 28.3], [7.11, 6.19, 40.55], [5.31, 7.91, 38.9], [7.11, 6.2, 37.1], [5.32, 7.92, 35.31], [7.11, 6.2, 33.52], [5.3, 7.87, 31.83], [6.88, 6.37, 29.9], [5.26, 8.13, 27.4], [7.11, 2.75, 40.55], [5.31, 4.47, 38.9], [7.11, 2.76, 37.1], [5.32, 4.48, 35.31], [7.11, 2.76, 33.52], [5.27, 4.5, 31.69], [7.05, 2.77, 29.95], [5.39, 4.79, 27.83], [10.69, 13.07, 40.55], [8.9, 1.03, 38.9], [10.69, 13.07, 37.1], [8.9, 1.04, 35.31], [10.69, 13.07, 33.52], [8.91, 1.06, 31.78], [10.74, 13.11, 30.05], [8.97, 1.05, 28.28], [10.69, 9.63, 40.55], [8.9, 11.35, 38.9], [10.69, 9.64, 37.1], [8.9, 11.35, 35.31], [10.69, 9.63, 33.52], [8.86, 11.34, 31.81], [10.67, 9.42, 30.06], [8.83, 11.31, 28.66], [10.69, 6.19, 40.55], [8.9, 7.91, 38.9], [10.69, 6.2, 37.1], [8.9, 7.92, 35.31], [10.69, 6.2, 33.52], [8.85, 7.88, 31.76], [10.72, 6.22, 30.0], [8.73, 7.79, 28.26], [10.69, 2.75, 40.55], [8.9, 4.47, 38.9], [10.69, 2.76, 37.1], [8.9, 4.48, 35.31], [10.69, 2.76, 33.52], [8.83, 4.5, 31.71], [10.75, 2.86, 29.95], [9.01, 4.65, 28.16], [3.53, 13.07, 40.55], [1.73, 1.03, 38.9], [3.53, 13.07, 37.1], [1.74, 1.04, 35.31], [3.53, 13.07, 33.52], [1.74, 1.08, 31.74], [3.59, 13.24, 29.99], [1.77, 1.19, 28.05], [3.53, 9.63, 40.55], [1.73, 11.35, 38.9], [3.53, 9.64, 37.1], [1.74, 11.35, 35.31], [3.53, 9.63, 33.52], [1.76, 11.34, 31.8], [3.73, 9.32, 29.85], [1.77, 11.17, 28.5], [3.53, 6.19, 40.55], [1.73, 7.91, 38.9], [3.53, 6.2, 37.1], [1.74, 7.92, 35.31], [3.53, 6.2, 33.52], [1.81, 7.9, 31.71], [3.79, 6.46, 29.73], [1.71, 7.72, 27.95], [3.53, 2.75, 40.55], [1.73, 4.47, 38.9], [3.53, 2.76, 37.1], [1.74, 4.48, 35.31], [3.53, 2.76, 33.52], [1.79, 4.52, 31.72], [3.62, 2.7, 29.98], [1.95, 4.54, 28.11]], "largest_force_eV_per_A": 0.053}, "notes_on_the_results": {"warnings": ["CaTa₄O₁₁'s bare levels, and so the dipole, are those of its partly filled plane, and may be far from a real surface's. So may the line-up, where the crystals hardly bond.", "The 4f electrons of Tb are held in the core, as for a trivalent atom. The earlier builds, which ran the first relaxations and any first HSE06 run, had pslibrary's PAW files with an added f projector that was set by agreement with VASP."]}, "run_times": ["structure search with the learned potential PET-MAD and D3 (320 atoms): 981 s on 16 vCPUs (AMD EPYC).", "r²SCAN+rVV10 potentials and edges of a bulk crystal in our DFT code (32 atoms): 14 s on 16 vCPUs (AMD EPYC).", "HSE06 band edges of a bulk crystal in our DFT code (32 atoms): 20 s on 60 vCPUs (AMD EPYC).", "r²SCAN+rVV10 relaxation of a slab in our DFT code, 4 runs (224 to 320 atoms): 360 to 3,033 s each on 16 vCPUs (Intel Xeon).", "r²SCAN+rVV10 single point of a slab in our DFT code, 2 runs (320 atoms): 532 to 695 s each on 60 vCPUs (AMD EPYC, Intel Xeon).", "r²SCAN+rVV10 single point of a slab in our DFT code, 2 runs (224 atoms): 472 to 649 s each on 16 vCPUs (Intel Xeon).", "r²SCAN+rVV10 relaxation of a slab in our DFT code (96 atoms): 867 s on 16 vCPUs (Intel Xeon).", "r²SCAN+rVV10 single point of a slab in our DFT code, 2 runs (96 atoms): 857 to 933 s each on 16 vCPUs (Intel Xeon).", "r²SCAN+rVV10 relaxation of a slab in our DFT code, 2 runs (320 atoms): 10,729 to 14,924 s each on 60 vCPUs (Intel Xeon).", "r²SCAN+rVV10 single point of a slab in our DFT code (320 atoms): 2,684 s on 60 vCPUs (AMD EPYC).", "r²SCAN+rVV10 relaxation of a slab in our DFT code (96 atoms): 1,440 s on 16 vCPUs (Intel Xeon).", "r²SCAN+rVV10 single point of a slab in our DFT code, 3 runs (320 atoms): 525 to 1,400 s each on 60 vCPUs (AMD EPYC, Intel Xeon).", "r²SCAN+rVV10 single point of a slab in our DFT code, 2 runs (224 atoms): 161 to 179 s each on 32 vCPUs (AMD EPYC, Intel Xeon).", "r²SCAN+rVV10 single point of a slab in our DFT code, 3 runs (96 atoms): 134 to 167 s each on 16 vCPUs (Intel Xeon).", "potentials and band edges of a bulk crystal in our DFT code, in r²SCAN+rVV10 (32 atoms): 11 s on 16 vCPUs (AMD EPYC).", "r²SCAN+rVV10 relaxation of a slab in our DFT code (96 atoms): 156 s on 16 vCPUs (Intel Xeon).", "HSE06 band edges of CaTa₄O₁₁, at listed points and over the zone, in our DFT code (32 atoms): 94 s on 16 vCPUs (AMD EPYC)."]}